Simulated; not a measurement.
{"formula": "CaTi(PO4)2", "space_group": "C2/c", "property": "band gap", "method": {"name": "HSE06, without phonons or spin–orbit coupling, but for the values that name the coupling", "program": "dft"}, "notes": ["Coordinates of k are in the reciprocal axes of the conventional cell."], "structure": {"cell": {"a": 15.896, "b": 5.19, "c": 7.981, "beta": 117.79}, "sites": [["Ca", "4e", 0, 0.6664, 0.25], ["Ti", "4c", 0.25, 0.25, 0], ["P", "8f", 0.1371, 0.2339, 0.2511], ["O", "8f", 0.0405, 0.2819, 0.0874], ["O", "8f", 0.1385, 0.0269, 0.8477], ["O", "8f", 0.16, 0.4576, 0.3968], ["O", "8f", 0.2181, 0.2265, 0.1979]], "relaxed_in": "r²SCAN", "starting_structure": "a guess, made by putting other elements into another crystal's structure, and relaxing or resizing it with learned potentials"}, "values": {"band_gap_eV": 4.4, "gap_type": "direct", "valence_top_at": "zone-boundary point k = (1, 0, 0)", "conduction_bottom_at": "zone-boundary point k = (1, 0, 0)", "least_direct_gap_eV": 4.4, "band_gap_with_spin_orbit_eV": 4.4}, "ground_state": {"method": "r²SCAN", "program": "dft", "energy_above_hull_meV_per_atom": 5, "band_gap_eV": 3.07, "magnetic_order": "none"}, "notes_on_the_results": {"notes": ["The conduction bands are as low at Γ, to within 0.01 eV.", "Spin–orbit coupling doesn't change the gap in r²SCAN on this structure, and so is taken not to change HSE06's."], "on_the_method": {"known_error": "In our tests on 35 oxides of early transition metals to which it gave over 4 eV, HSE06's gap was always wider than the measured one, mostly an edge of absorption, by 1.0 eV on average."}}, "run_times": {"this_property": ["HSE06 single point with band energies (24 atoms, 30 k-points, bands at 4 k-points): 22 s on 16 vCPUs (AMD EPYC).", "r²SCAN+SOC single point with band energies (24 atoms, 36 k-points, with a search for the band edges over many further k-points): 18 s on 16 vCPUs (AMD EPYC).", "Together these used 11 vCPU-minutes.", "Of these, the runs added for a study of the band edges with spin–orbit coupling (methods run: r²SCAN+SOC) used 4.8 vCPU-minutes.", "A calculation may also rest on runs that weren't added for it."]}}